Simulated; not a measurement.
{"material": "F-43m CdTe(100) on Fm-3m PbS(100)", "family": "junctions of semiconductors and insulators", "design": {"substrate": "PbS", "film": "CdTe", "fit": 1}, "method": "One abrupt interface between two stoichiometric slabs in vacuum, at 0 K, with the film strained to the substrate. Indices are on the axes of each space group's standard setting. Each crystal was relaxed beforehand in r²SCAN+rVV10 in VASP. The learned potential PET-MAD ranked its faces and endings, and with D3 chose the arrangement, and but for magnetic metals and some other magnets set the film's thinning and inner displacements and each slab's far face, which DFT holds as they are. r²SCAN+rVV10 in our DFT code (PAW, 480 eV, dipole correction) relaxed up to 6 Å on each side of the interface, and the same atoms of each slab alone, for up to three pairs of endings. The values are those of the pair with the highest work of separation less the cost of its two cuts, which is the potential's less what the bare slabs gain in DFT. Band edges are those of the unstrained bulk crystals in HSE06, plus any spin–orbit shift, lined up by the atoms' potentials in each slab's middle, and followed to the interface along any field there. The spin–orbit shifts of PbS are HSE06's own, on that build. They're how far the whole zone's edges move, against the mean potential, when the coupling is turned on. The spin–orbit shifts of CdTe are from r²SCAN in VASP.", "check_against_measurements": {"summary": "The valence offsets were compared with published measurements on 103 pairs, whatever face was measured, and the conduction offsets on 40, many of them derived from measured gaps. They were 0.91 and 0.93 eV off (root mean square). Half of the valence offsets were within 0.38 eV, but 19 missed by over 1 eV, and the worst by 3.9 eV. Sorted afterwards, those with a face that is said to be made neutral by a partly filled plane, or with a warning of a field, did no better than predicting no change, and those with a gap of over 6 eV were about 1.2 eV off. The work and the dipole are unchecked. About a fifth of the library was added after this comparison: most of its magnets, ordered alloys and semimetals, every crystal of over 24 atoms, and those with Pr, Nd or a noble gas.", "properties": {"valence offset": {"bar": "missed, with a mean error in a change of 0.92 eV, against a bar of 0.35 and 1.76 for predicting no change", "least_change_taken_as_resolved": "0.95 eV"}, "conduction offset": {"bar": "missed, with a mean error in a change of 0.70 eV, against a bar of 0.35 and 1.42 for predicting no change", "least_change_taken_as_resolved": "0.95 eV"}}}, "known_limit": "Our DFT code often warns that a k-mesh, which is shifted off Γ, lacks the crystal's symmetry. For 107 bulk crystals with that warning, the HSE06 gaps were within 0.1 eV of VASP's. Its effect on the slabs is untested.", "warnings": ["Nothing tests how far the two crystals would react in time, or whether this interface could be grown. Other faces, endings or oxygen contents can give very different values."], "caution": "Some of these results are doubtful; see the notes after them.", "substrate": {"formula": "PbS", "space_group": "Fm-3m", "lattice_lengths_A": [5.944, 5.944, 5.944], "face": "(100)", "cells_in_the_ending": 1, "outer_planes_before_relaxing": "PbS, PbS at 3.0 Å", "on_the_relaxed_bare_face": "each element's outermost atom lies at a depth of 0.0 Å for Pb and 0.0 Å for S", "hse06_gap_eV": 0.3, "r2scan_rvv10_gap_without_spin_orbit_coupling_eV": 0.59, "spin_orbit_coupling_included": true, "bare_ionisation_energy_eV": 4.41, "bare_electron_affinity_eV": 4.1}, "film": {"formula": "CdTe", "space_group": "F-43m", "lattice_lengths_A": [6.527, 6.527, 6.527], "face": "(100)", "cells_in_the_ending": 2, "outer_planes_before_relaxing": "Cd, Te₂ at 1.6 Å", "on_the_relaxed_bare_face": "each element's outermost atom lies at a depth of 0.0 Å for Cd and 0.0 Å for Te", "note": "The lattice lengths are the unstrained crystal's, and the bare levels the strained film's.", "hse06_gap_eV": 1.29, "r2scan_rvv10_gap_without_spin_orbit_coupling_eV": 1.17, "spin_orbit_coupling_included": true, "bare_ionisation_energy_eV": 5.35, "bare_electron_affinity_eV": 4.06}, "fit": "4 cells of CdTe(100) on 5 of PbS(100), with [01-1] along [01-3], in 88.3 Å² and 136 atoms; the film is strained by +1.8% and +1.8% in the plane and −2.6% along its normal", "values": {"valence_offset_eV": -0.08, "conduction_offset_eV": 0.91, "work_of_separation_J_per_m2": 0.43, "shortest_distance_across_A": 2.64, "interface_dipole_eV": 0.87, "alignment": "between types I and II, as the two valence edges are nearly level"}, "standard_errors": {}, "definitions": {"valence_offset_eV": "The film's valence edge less the substrate's.", "conduction_offset_eV": "The film's conduction edge less the substrate's.", "work_of_separation_J_per_m2": "The energy to part the interface into two relaxed slabs, with the film still strained.", "shortest_distance_across_A": "The shortest distance between an atom of the substrate and one of the film.", "interface_dipole_eV": "How far joining raises the film's levels against the substrate's, from where a common vacuum level puts them."}, "search": ["the learned potential PET-MAD, with D3's dispersion, relaxed 32 placings of 2 pairs of endings, and has a work of separation of 0.39 J/m² for this one", "PbS ends, before relaxing and in one cell of its face, in PbS, PbS at 3.0 Å", "CdTe(100) is made neutral by a partly filled outer plane, and ends, before relaxing and in 2 cells of its face, in Cd, Te₂ at 1.6 Å"], "other_endings": null, "bonding": "shortest distance across 2.64 Å (Cd–S, the film's atom first); contacts within 1.17 times their covalent radii and 0.7 Å of both atoms' shortest: Cd–S 2.3 per nm² at 2.64–2.65 Å", "structure": {"cell_A": [[4.203, 8.407, 0.0], [-8.407, 4.203, 0.0], [0.0, 0.0, 57.6]], "symbols": "Pb S Pb S Pb S Pb S Pb S Pb S Pb S Pb S Pb S Pb S Pb S Pb S Pb S Pb S Pb S Pb S Pb S Pb S Pb S Pb S Pb S Pb S Pb S Pb S Pb S Pb S Pb S Pb S Pb S Pb S Pb S Pb S Pb S Pb S Pb S Pb S Pb S Pb S Pb S Pb S Cd Te Te Cd Cd Te Te Cd Cd Te Te Cd Cd Te Te Cd Cd Te Te Cd Cd Te Te Cd Cd Te Te Cd Cd Te Te Cd Cd Te Te Cd Cd Te Te Cd Cd Te Te Cd Cd Te Te Cd Cd Te Te Cd Cd Te Te Cd", "substrate_atoms": 80, "positions_from_the_learned_potential_A": [[-2.1, 6.31, 7.16], [-4.2, 4.21, 7.21], [-4.2, 4.2, 9.99], [-2.1, 6.3, 9.94], [-2.1, 6.3, 13.09], [-4.2, 4.2, 13.09], [-4.2, 4.2, 16.07], [-2.1, 6.3, 16.07], [-2.1, 6.3, 19.04], [-4.2, 4.2, 19.04], [-4.2, 4.2, 22.01], [-2.1, 6.3, 22.01], [-2.09, 6.31, 25.08], [-4.18, 4.17, 25.07], [-4.18, 4.27, 28.06], [-2.09, 6.3, 27.86], [-2.1, 10.51, 7.16], [-4.2, 8.41, 7.21], [-4.2, 8.4, 9.99], [-2.1, 10.51, 9.94], [-2.1, 10.51, 13.09], [-4.2, 8.41, 13.09], [-4.2, 8.41, 16.07], [-2.1, 10.51, 16.07], [-2.1, 10.51, 19.04], [-4.2, 8.41, 19.04], [-4.2, 8.41, 22.01], [-2.1, 10.51, 22.01], [-2.08, 10.52, 25.08], [-4.19, 8.42, 25.15], [-4.29, 8.3, 27.89], [-2.09, 10.54, 28.02], [-6.3, 6.31, 7.16], [-8.4, 4.21, 7.21], [-4.2, 12.61, 9.99], [-6.3, 6.3, 9.94], [-6.3, 6.3, 13.09], [0.0, 0.0, 13.09], [0.0, 0.0, 16.07], [-6.3, 6.3, 16.07], [-6.3, 6.3, 19.04], [0.0, 0.0, 19.04], [0.0, 0.0, 22.01], [-6.3, 6.3, 22.01], [-6.29, 6.25, 25.04], [-8.4, 4.2, 25.2], [4.19, 8.41, 28.06], [-6.27, 6.3, 27.77], [2.11, 6.31, 7.16], [0.01, 4.21, 7.21], [0.0, 4.2, 9.99], [2.11, 6.3, 9.94], [2.1, 6.3, 13.09], [0.0, 4.2, 13.09], [0.0, 4.2, 16.07], [2.1, 6.3, 16.07], [2.1, 6.3, 19.04], [0.0, 4.2, 19.04], [0.0, 4.2, 22.01], [2.1, 6.3, 22.01], [2.1, 6.36, 25.04], [0.01, 4.19, 25.13], [0.13, 4.32, 27.87], [2.09, 6.29, 27.78], [-2.1, 2.1, 7.16], [0.01, 8.41, 7.21], [0.0, 8.4, 9.99], [-2.1, 2.1, 9.94], [-2.1, 2.1, 13.09], [0.0, 8.41, 13.09], [0.0, 8.41, 16.07], [-2.1, 2.1, 16.07], [-2.1, 2.1, 19.04], [0.0, 8.41, 19.04], [0.0, 8.41, 22.01], [-2.1, 2.1, 22.01], [-2.12, 2.09, 25.09], [-0.0, 8.44, 25.07], [-0.02, 8.37, 28.09], [-2.09, 2.06, 28.07], [-4.16, 2.28, 50.43], [-2.98, 4.64, 50.43], [0.97, 2.03, 50.44], [1.09, 7.53, 48.79], [-1.01, 3.32, 48.79], [-2.07, 1.23, 47.18], [0.05, 5.42, 47.18], [2.14, 4.37, 45.6], [-2.06, 6.48, 45.6], [-3.11, 4.37, 44.01], [1.09, 2.27, 44.01], [-5.21, 5.42, 42.42], [-1.01, 3.32, 42.42], [-2.06, 1.22, 40.83], [0.04, 5.42, 40.83], [2.14, 4.37, 39.24], [-2.06, 6.48, 39.24], [-3.11, 4.37, 37.65], [1.09, 2.27, 37.65], [-5.21, 5.42, 36.06], [-1.01, 3.32, 36.06], [-2.05, 1.22, 34.51], [0.04, 5.42, 34.45], [-4.16, 2.25, 32.96], [0.06, 0.18, 32.93], [-3.5, 4.49, 31.31], [-7.3, 6.41, 31.24], [-1.42, 2.91, 30.51], [2.14, 4.38, 50.43], [3.32, 6.74, 50.43], [-1.14, 8.33, 50.44], [-5.22, 5.43, 48.79], [-3.11, 9.63, 48.79], [-4.18, 7.53, 47.18], [-6.25, 3.32, 47.18], [-4.16, 2.27, 45.6], [0.04, 0.17, 45.6], [3.19, 6.48, 44.01], [-1.01, 8.58, 44.01], [1.09, 7.53, 42.42], [-3.11, 9.63, 42.42], [-4.16, 7.53, 40.83], [-6.26, 3.32, 40.83], [-4.16, 2.27, 39.24], [0.04, 0.17, 39.24], [3.19, 6.48, 37.65], [-1.01, 8.58, 37.65], [1.09, 7.53, 36.06], [-3.11, 9.63, 36.06], [-4.19, 7.55, 34.44], [-6.26, 3.31, 34.51], [2.13, 4.39, 32.79], [-2.09, 6.44, 32.89], [3.18, 6.59, 31.24], [-0.65, 8.4, 31.34], [-2.77, 9.91, 30.53]], "relaxed_positions_A": [[-2.1, 6.31, 7.16], [-4.2, 4.21, 7.21], [-4.2, 4.2, 9.99], [-2.1, 6.3, 9.94], [-2.1, 6.3, 13.09], [-4.2, 4.2, 13.09], [-4.2, 4.2, 16.07], [-2.1, 6.3, 16.07], [-2.1, 6.3, 19.04], [-4.2, 4.2, 19.04], [-4.2, 4.2, 22.01], [-2.1, 6.3, 22.01], [-2.09, 6.31, 25.07], [-4.18, 4.18, 25.06], [-4.18, 4.28, 28.03], [-2.09, 6.32, 27.87], [-2.1, 10.51, 7.16], [-4.2, 8.41, 7.21], [-4.2, 8.4, 9.99], [-2.1, 10.51, 9.94], [-2.1, 10.51, 13.09], [-4.2, 8.41, 13.09], [-4.2, 8.41, 16.07], [-2.1, 10.51, 16.07], [-2.1, 10.51, 19.04], [-4.2, 8.41, 19.04], [-4.2, 8.41, 22.01], [-2.1, 10.51, 22.01], [-2.08, 10.51, 25.06], [-4.19, 8.42, 25.13], [-4.29, 8.31, 27.89], [-2.09, 10.55, 28.03], [-6.3, 6.31, 7.16], [-8.4, 4.21, 7.21], [-4.2, 12.61, 9.99], [-6.3, 6.3, 9.94], [-6.3, 6.3, 13.09], [0.0, 0.0, 13.09], [0.0, 0.0, 16.07], [-6.3, 6.3, 16.07], [-6.3, 6.3, 19.04], [0.0, 0.0, 19.04], [0.0, 0.0, 22.01], [-6.3, 6.3, 22.01], [-6.29, 6.26, 25.02], [-8.4, 4.21, 25.18], [4.19, 8.41, 28.04], [-6.27, 6.31, 27.77], [2.11, 6.31, 7.16], [0.01, 4.21, 7.21], [0.0, 4.2, 9.99], [2.11, 6.3, 9.94], [2.1, 6.3, 13.09], [0.0, 4.2, 13.09], [0.0, 4.2, 16.07], [2.1, 6.3, 16.07], [2.1, 6.3, 19.04], [0.0, 4.2, 19.04], [0.0, 4.2, 22.01], [2.1, 6.3, 22.01], [2.11, 6.36, 25.03], [0.01, 4.19, 25.11], [0.12, 4.3, 27.86], [2.1, 6.31, 27.78], [-2.1, 2.1, 7.16], [0.01, 8.41, 7.21], [0.0, 8.4, 9.99], [-2.1, 2.1, 9.94], [-2.1, 2.1, 13.09], [0.0, 8.41, 13.09], [0.0, 8.41, 16.07], [-2.1, 2.1, 16.07], [-2.1, 2.1, 19.04], [0.0, 8.41, 19.04], [0.0, 8.41, 22.01], [-2.1, 2.1, 22.01], [-2.12, 2.11, 25.06], [-0.01, 8.44, 25.07], [-0.01, 8.36, 28.05], [-2.09, 2.08, 28.07], [-4.17, 2.27, 50.44], [-2.99, 4.63, 50.43], [0.96, 2.02, 50.44], [1.08, 7.52, 48.8], [-1.02, 3.31, 48.8], [-2.08, 1.22, 47.19], [0.05, 5.41, 47.19], [2.14, 4.36, 45.6], [-2.07, 6.47, 45.6], [-3.12, 4.36, 44.01], [1.08, 2.26, 44.01], [-5.22, 5.42, 42.42], [-1.02, 3.31, 42.42], [-2.07, 1.21, 40.84], [0.03, 5.42, 40.84], [2.14, 4.36, 39.25], [-2.07, 6.47, 39.25], [-3.12, 4.36, 37.66], [1.08, 2.26, 37.66], [-5.22, 5.42, 36.07], [-1.02, 3.31, 36.07], [-2.06, 1.22, 34.51], [0.04, 5.4, 34.46], [-4.17, 2.25, 32.95], [0.05, 0.17, 32.94], [-3.49, 4.48, 31.3], [-7.29, 6.39, 31.24], [-1.43, 2.87, 30.51], [2.14, 4.37, 50.44], [3.31, 6.73, 50.43], [-1.14, 8.32, 50.44], [-5.23, 5.42, 48.8], [-3.12, 9.62, 48.8], [-4.18, 7.52, 47.19], [-6.26, 3.31, 47.19], [-4.17, 2.26, 45.6], [0.03, 0.16, 45.6], [3.19, 6.47, 44.01], [-1.02, 8.57, 44.01], [1.08, 7.52, 42.42], [-3.12, 9.62, 42.42], [-4.17, 7.52, 40.84], [-6.27, 3.31, 40.84], [-4.17, 2.26, 39.25], [0.03, 0.16, 39.25], [3.19, 6.47, 37.66], [-1.02, 8.57, 37.66], [1.08, 7.52, 36.07], [-3.12, 9.62, 36.07], [-4.19, 7.54, 34.45], [-6.27, 3.3, 34.52], [2.12, 4.38, 32.79], [-2.09, 6.44, 32.89], [3.17, 6.58, 31.24], [-0.65, 8.39, 31.33], [-2.75, 9.94, 30.51]], "largest_force_eV_per_A": 0.029}, "notes_on_the_results": {"warnings": ["Spin–orbit coupling may close or invert PbS's gap, so its edges may be out by a few tenths of an eV.", "CdTe's bare levels, and so the dipole, are those of its partly filled plane, and may be far from a real surface's. So may the line-up, where the crystals hardly bond.", "Alone, the slab of CdTe has rearranged, moving an atom of Cd by 1.5 Å. Its bare levels are that slab's, and the work is measured against it.", "The comparison with measurements had no search of the whole zone, and took every spin–orbit shift from r²SCAN, so it doesn't test how the edges of PbS are found here."], "why_null": "Values of other_endings that aren't known to be sound are left out."}, "run_times": ["structure search with the learned potential PET-MAD and D3 (136 atoms): 221 s on 16 vCPUs (AMD EPYC).", "r²SCAN+rVV10 potentials and edges of a bulk crystal in our DFT code, 2 runs (2 atoms): 4 to 5 s each on 16 vCPUs (AMD EPYC).", "HSE06 band edges of a bulk crystal in our DFT code, 2 runs (2 atoms): 8 to 9 s each on 16 vCPUs (AMD EPYC).", "r²SCAN+rVV10 relaxation of a slab in our DFT code, 5 runs (56 to 136 atoms): 26 to 362 s each on 16 vCPUs (AMD EPYC).", "r²SCAN+rVV10 single point of a slab in our DFT code, 5 runs (56 to 136 atoms): 14 to 292 s each on 16 vCPUs (AMD EPYC, Intel Xeon).", "HSE06 band edges of PbS, at listed points and over the zone, in our DFT code (2 atoms): 9 s on 16 vCPUs (AMD EPYC).", "HSE06 band edges of PbS over the zone, without and with spin–orbit coupling, each started from r²SCAN, in our DFT code (2 atoms): 54 s on 16 vCPUs (Intel Xeon).", "HSE06 band edges of CdTe, at listed points and over the zone, in our DFT code (2 atoms): 10 s on 16 vCPUs (AMD EPYC)."]}